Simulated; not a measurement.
{"material": "P4₂/m PdS(110) on Cmcm InBr(110)", "family": "junctions of semiconductors and insulators", "design": {"substrate": "InBr", "film": "PdS", "fit": 1}, "method": "One abrupt interface between two stoichiometric slabs in vacuum, at 0 K, with the film strained to the substrate. Indices are on the axes of each space group's standard setting. Each crystal was relaxed beforehand in r²SCAN+rVV10 in VASP. The learned potential PET-MAD ranked its faces and endings, and with D3 chose the arrangement, and but for magnetic metals and some other magnets set the film's thinning and inner displacements and each slab's far face, which DFT holds as they are. r²SCAN+rVV10 in our DFT code (PAW, 480 eV, dipole correction) relaxed up to 6 Å on each side of the interface, and the same atoms of each slab alone, for up to three pairs of endings. The values are those of the pair with the highest work of separation less the cost of its two cuts, which is the potential's less what the bare slabs gain in DFT. Band edges are those of the unstrained bulk crystals in HSE06, plus any spin–orbit shift from r²SCAN in VASP, lined up by the atoms' potentials in each slab's middle, and followed to the interface along any field there.", "check_against_measurements": {"summary": "The valence offsets were compared with published measurements on 103 pairs, whatever face was measured, and the conduction offsets on 40, many of them derived from measured gaps. They were 0.91 and 0.93 eV off (root mean square). Half of the valence offsets were within 0.38 eV, but 19 missed by over 1 eV, and the worst by 3.9 eV. Sorted afterwards, those with a face that is said to be made neutral by a partly filled plane, or with a warning of a field, did no better than predicting no change, and those with a gap of over 6 eV were about 1.2 eV off. The work and the dipole are unchecked. About a fifth of the library was added after this comparison: most of its magnets, ordered alloys and semimetals, every crystal of over 24 atoms, and those with Pr, Nd or a noble gas.", "properties": {"valence offset": {"bar": "missed, with a mean error in a change of 0.92 eV, against a bar of 0.35 and 1.76 for predicting no change", "least_change_taken_as_resolved": "0.95 eV"}, "conduction offset": {"bar": "missed, with a mean error in a change of 0.70 eV, against a bar of 0.35 and 1.42 for predicting no change", "least_change_taken_as_resolved": "0.95 eV"}}}, "known_limit": "Our DFT code often warns that a k-mesh, which is shifted off Γ, lacks the crystal's symmetry. For 107 bulk crystals with that warning, the HSE06 gaps were within 0.1 eV of VASP's. Its effect on the slabs is untested.", "warnings": ["Nothing tests how far the two crystals would react in time, or whether this interface could be grown. Other faces, endings or oxygen contents can give very different values."], "caution": "Some of these results are doubtful; see the notes after them.", "substrate": {"formula": "InBr", "space_group": "Cmcm", "lattice_lengths_A": [4.499, 12.216, 4.54], "face": "(110)", "cells_in_the_ending": 1, "outer_planes_before_relaxing": "In, Br at 1.0 Å, Br at 2.3 Å", "on_the_relaxed_bare_face": "each element's outermost atom lies at a depth of 0.0 Å for In and 0.8 Å for Br", "hse06_gap_eV": 1.31, "r2scan_rvv10_gap_without_spin_orbit_coupling_eV": 1.1, "spin_orbit_coupling_included": true, "bare_ionisation_energy_eV": 4.65, "bare_electron_affinity_eV": 3.35}, "film": {"formula": "PdS", "space_group": "P4_2/m", "lattice_lengths_A": [6.448, 6.448, 6.615], "face": "(110)", "cells_in_the_ending": 1, "outer_planes_before_relaxing": "PdS₂, Pd₂ at 1.2 Å, S₂ at 1.8 Å, Pd₂ at 2.3 Å (the cut goes through a plane of Pd₂S₄, and leaves it partly filled, with PdS₂)", "on_the_relaxed_bare_face": "each element's outermost atom lies at a depth of 0.0 Å for S and 0.4 Å for Pd", "note": "The lattice lengths are the unstrained crystal's, and the bare levels the strained film's.", "hse06_gap_eV": 0.88, "r2scan_rvv10_gap_without_spin_orbit_coupling_eV": 0.17, "spin_orbit_coupling_included": true, "bare_ionisation_energy_eV": 6.85, "bare_electron_affinity_eV": 5.97}, "fit": "1 cell of PdS(110) on 2 of InBr(110), with [001] along [1-10], in 59.1 Å² and 128 atoms; the film is strained by −0.4% and −1.6% in the plane and +1.2% along its normal", "values": {"valence_offset_eV": -0.9, "conduction_offset_eV": -1.32, "work_of_separation_J_per_m2": 0.89, "shortest_distance_across_A": 2.56, "interface_dipole_eV": 1.3, "alignment": "a broken gap (type III), with the lower conduction edge in PdS and the higher valence edge in InBr"}, "standard_errors": {"valence_offset_eV": 0.32, "conduction_offset_eV": 0.32, "interface_dipole_eV": 0.2, "shortest_distance_across_A": 0.03}, "definitions": {"valence_offset_eV": "The film's valence edge less the substrate's.", "conduction_offset_eV": "The film's conduction edge less the substrate's.", "work_of_separation_J_per_m2": "The energy to part the interface into two relaxed slabs, with the film still strained.", "shortest_distance_across_A": "The shortest distance between an atom of the substrate and one of the film.", "interface_dipole_eV": "How far joining raises the film's levels against the substrate's, from where a common vacuum level puts them.", "standard_errors": "Rough allowances for tied endings, a field in a slab, charge in r²SCAN's bands or a semimetal's gap on the k-mesh. They aren't statistical, and leave out the method's own error."}, "search": ["the learned potential PET-MAD, with D3's dispersion, relaxed 32 placings of 2 pairs of endings, and has a work of separation of 0.83 J/m² for this one", "InBr ends, before relaxing and in one cell of its face, in In, Br at 1.0 Å, Br at 2.3 Å", "PdS ends, before relaxing and in one cell of its face, in PdS₂, Pd₂ at 1.2 Å, S₂ at 1.8 Å, Pd₂ at 2.3 Å (the cut goes through a plane of Pd₂S₄, and leaves it partly filled, with PdS₂)"], "other_endings": ["in the same DFT with InBr ending in Br, In at 1.0 Å, In at 1.9 Å, Br at 2.9 Å, which ranks 0.03 J/m² behind: valence offset −0.38 eV, conduction offset −0.81 eV, dipole +1.23 eV and work of separation 0.89 J/m², with a bare ionisation energy of 5.24 eV for InBr and S–In nearest across (its joined cell's furthest atom, of Br, moved 3.65 Å; less sure, for a rearranged joined cell)", "another pair of endings ties with the first, in this ranking or in the potential's alone, so its values could have come first"], "bonding": "shortest distance across 2.56 Å (Pd–Br, the film's atom first); contacts within 1.17 times their covalent radii and 0.7 Å of both atoms' shortest: Pd–Br 3.4 per nm² at 2.56–2.57 Å, S–In 6.8 per nm² at 2.67–2.79 Å, Pd–In 5.1 per nm² at 2.70–2.80 Å", "structure": {"cell_A": [[0.0, 6.509, 0.0], [-9.08, 0.0, 0.0], [0.0, 0.0, 61.44]], "symbols": "In Br Br In In Br Br In In Br Br In In Br Br In In Br Br In In Br Br In In Br Br In In Br Br In In Br Br In In Br Br In In Br Br In In Br Br In Pd S S Pd Pd S S Pd Pd S S Pd Pd S S Pd Pd S S Pd Pd S S Pd Pd S S Pd Pd S S Pd Pd S S Pd Pd S S Pd Pd S S Pd Pd S S Pd Pd S S Pd Pd S S Pd Pd S S Pd Pd S S Pd Pd S S Pd Pd S S Pd Pd S S Pd Pd S S Pd", "substrate_atoms": 48, "positions_from_the_learned_potential_A": [[-1.14, 2.46, 6.69], [-1.14, 6.16, 7.55], [-3.41, 2.76, 8.75], [-3.39, 6.32, 9.68], [-1.13, 4.05, 10.92], [-1.14, 1.26, 11.83], [-3.4, 4.28, 13.11], [-3.4, 1.48, 14.14], [-1.14, 5.61, 15.02], [-1.14, 2.81, 16.05], [-3.4, 5.83, 17.33], [-3.4, 3.03, 18.37], [-1.14, 0.66, 19.24], [-1.14, 4.37, 20.27], [-3.4, 0.88, 21.56], [-3.4, 4.59, 22.59], [-1.14, 2.21, 23.46], [-1.14, 5.92, 24.49], [-3.26, 2.58, 25.66], [-3.38, 6.24, 26.67], [-1.05, 3.81, 27.74], [-0.88, 1.05, 29.1], [-4.4, 4.5, 29.47], [-4.02, 0.78, 30.4], [-5.68, 2.46, 6.69], [-5.68, 6.16, 7.55], [-7.95, 2.76, 8.75], [-7.93, 6.32, 9.68], [-5.67, 4.05, 10.92], [-5.67, 1.26, 11.83], [-7.94, 4.28, 13.11], [-7.94, 1.48, 14.14], [-5.67, 5.61, 15.02], [-5.67, 2.81, 16.05], [-7.94, 5.83, 17.33], [-7.94, 3.03, 18.37], [-5.67, 0.66, 19.24], [-5.67, 4.37, 20.27], [-7.94, 0.88, 21.56], [-7.94, 4.59, 22.59], [-5.67, 2.21, 23.46], [-5.67, 5.92, 24.49], [-8.18, 2.51, 25.74], [-7.91, 6.25, 26.9], [-7.32, 3.86, 29.58], [-5.75, 1.22, 28.18], [-1.49, 4.74, 31.46], [-0.21, 0.76, 31.9], [-4.57, 0.25, 53.68], [-5.86, 5.21, 54.75], [-5.85, 1.8, 54.75], [-7.36, 0.25, 53.71], [-5.14, 3.51, 53.36], [-8.69, 2.01, 53.07], [-8.69, 5.0, 53.06], [-1.76, 5.23, 52.35], [-1.76, 1.77, 52.35], [-4.04, 5.08, 51.94], [-4.04, 1.93, 51.95], [-7.64, 3.51, 51.58], [-5.42, 0.25, 51.06], [-6.93, 1.79, 50.14], [-6.93, 5.23, 50.15], [-8.66, 0.26, 50.15], [-4.15, 3.5, 50.14], [-1.32, 5.27, 50.1], [-1.32, 1.75, 50.1], [-2.84, 0.25, 49.11], [-0.64, 3.51, 48.81], [-4.14, 2.02, 48.36], [-4.14, 5.0, 48.36], [-6.42, 5.13, 47.84], [-6.43, 1.89, 47.84], [-8.7, 5.0, 47.31], [-8.71, 2.02, 47.3], [-3.13, 3.51, 46.86], [-0.93, 0.26, 46.56], [-2.4, 1.76, 45.51], [-2.4, 5.26, 45.52], [-4.15, 0.26, 45.53], [-8.7, 3.51, 45.52], [-5.91, 5.26, 45.54], [-5.91, 1.76, 45.54], [-7.38, 0.25, 44.5], [-5.18, 3.51, 44.2], [-8.68, 2.02, 43.74], [-8.68, 5.0, 43.74], [-1.88, 5.13, 43.22], [-1.89, 1.89, 43.22], [-4.16, 5.0, 42.69], [-4.17, 2.02, 42.69], [-7.67, 3.51, 42.24], [-5.47, 0.26, 41.95], [-6.94, 1.76, 40.9], [-6.94, 5.26, 40.9], [-8.69, 0.26, 40.91], [-4.16, 3.51, 40.91], [-1.37, 5.26, 40.93], [-1.37, 1.76, 40.93], [-2.84, 0.25, 39.88], [-0.64, 3.51, 39.58], [-4.14, 2.02, 39.13], [-4.14, 5.0, 39.13], [-6.42, 5.13, 38.6], [-6.43, 1.89, 38.6], [-8.7, 5.0, 38.07], [-8.71, 2.02, 38.07], [-3.13, 3.51, 37.62], [-0.95, 0.26, 37.33], [-2.4, 1.77, 36.29], [-2.43, 5.27, 36.26], [-4.16, 0.26, 36.27], [-8.73, 3.52, 36.33], [-5.9, 5.24, 36.29], [-5.89, 1.77, 36.32], [-7.37, 0.27, 35.3], [-5.18, 3.48, 34.92], [-8.65, 2.02, 34.55], [-8.81, 5.08, 34.62], [-1.99, 5.12, 33.98], [-1.75, 1.67, 33.97], [-4.28, 4.93, 33.3], [-4.07, 1.9, 33.51], [-7.78, 3.66, 33.13], [-5.61, 0.32, 32.65], [-6.98, 2.09, 31.65], [-7.29, 5.48, 31.79], [-4.13, 3.19, 31.66]], "relaxed_positions_A": [[-1.14, 2.46, 6.69], [-1.14, 6.16, 7.55], [-3.41, 2.76, 8.75], [-3.39, 6.32, 9.68], [-1.13, 4.05, 10.92], [-1.14, 1.26, 11.83], [-3.4, 4.28, 13.11], [-3.4, 1.48, 14.14], [-1.14, 5.61, 15.02], [-1.14, 2.81, 16.05], [-3.4, 5.83, 17.33], [-3.4, 3.03, 18.37], [-1.14, 0.66, 19.24], [-1.14, 4.37, 20.27], [-3.4, 0.88, 21.56], [-3.4, 4.59, 22.59], [-1.14, 2.21, 23.46], [-1.14, 5.92, 24.49], [-3.22, 2.59, 25.75], [-3.4, 6.24, 26.61], [-1.1, 3.83, 27.73], [-1.08, 1.08, 29.14], [-4.37, 4.52, 29.53], [-4.05, 0.76, 30.38], [-5.68, 2.46, 6.69], [-5.68, 6.16, 7.55], [-7.95, 2.76, 8.75], [-7.93, 6.32, 9.68], [-5.67, 4.05, 10.92], [-5.67, 1.26, 11.83], [-7.94, 4.28, 13.11], [-7.94, 1.48, 14.14], [-5.67, 5.61, 15.02], [-5.67, 2.81, 16.05], [-7.94, 5.83, 17.33], [-7.94, 3.03, 18.37], [-5.67, 0.66, 19.24], [-5.67, 4.37, 20.27], [-7.94, 0.88, 21.56], [-7.94, 4.59, 22.59], [-5.67, 2.21, 23.46], [-5.67, 5.92, 24.49], [-8.16, 2.5, 25.79], [-7.92, 6.22, 26.8], [-7.32, 3.83, 29.51], [-5.73, 1.24, 28.25], [-1.51, 4.8, 31.49], [-0.21, 0.75, 31.91], [-4.56, 0.23, 53.7], [-5.85, 5.19, 54.77], [-5.85, 1.78, 54.77], [-7.35, 0.24, 53.72], [-5.13, 3.49, 53.37], [-8.69, 1.99, 53.08], [-8.69, 4.98, 53.08], [-1.76, 5.21, 52.36], [-1.76, 1.75, 52.36], [-4.04, 5.06, 51.96], [-4.03, 1.91, 51.96], [-7.64, 3.49, 51.6], [-5.41, 0.23, 51.07], [-6.93, 1.77, 50.16], [-6.93, 5.21, 50.16], [-8.65, 0.24, 50.16], [-4.15, 3.49, 50.16], [-1.31, 5.25, 50.12], [-1.31, 1.73, 50.12], [-2.83, 0.23, 49.13], [-0.64, 3.49, 48.83], [-4.14, 2.0, 48.37], [-4.14, 4.98, 48.37], [-6.42, 5.11, 47.85], [-6.42, 1.87, 47.85], [-8.7, 4.98, 47.32], [-8.7, 2.0, 47.32], [-3.12, 3.49, 46.87], [-0.93, 0.24, 46.58], [-2.4, 1.74, 45.53], [-2.39, 5.24, 45.53], [-4.15, 0.24, 45.54], [-8.69, 3.49, 45.54], [-5.9, 5.24, 45.56], [-5.9, 1.74, 45.56], [-7.37, 0.23, 44.51], [-5.18, 3.49, 44.21], [-8.68, 2.0, 43.76], [-8.68, 4.98, 43.76], [-1.88, 5.11, 43.24], [-1.88, 1.87, 43.23], [-4.16, 4.98, 42.7], [-4.16, 2.0, 42.7], [-7.66, 3.49, 42.25], [-5.47, 0.24, 41.96], [-6.94, 1.74, 40.91], [-6.93, 5.24, 40.91], [-8.69, 0.24, 40.92], [-4.15, 3.49, 40.92], [-1.36, 5.24, 40.94], [-1.37, 1.74, 40.94], [-2.83, 0.23, 39.9], [-0.64, 3.49, 39.59], [-4.14, 2.0, 39.14], [-4.14, 4.98, 39.14], [-6.42, 5.11, 38.62], [-6.42, 1.87, 38.62], [-8.7, 4.98, 38.09], [-8.7, 2.0, 38.09], [-3.12, 3.49, 37.64], [-0.95, 0.24, 37.34], [-2.4, 1.75, 36.3], [-2.43, 5.25, 36.27], [-4.16, 0.23, 36.29], [-8.73, 3.5, 36.33], [-5.91, 5.21, 36.3], [-5.89, 1.75, 36.33], [-7.38, 0.25, 35.31], [-5.18, 3.46, 34.92], [-8.64, 2.0, 34.55], [-8.79, 5.05, 34.61], [-1.98, 5.1, 34.0], [-1.74, 1.68, 33.96], [-4.27, 4.91, 33.31], [-4.07, 1.86, 33.52], [-7.72, 3.64, 33.15], [-5.61, 0.3, 32.65], [-6.97, 2.05, 31.63], [-7.26, 5.46, 31.77], [-4.13, 3.13, 31.66]], "largest_force_eV_per_A": 0.052}, "notes_on_the_results": {"warnings": ["PdS's bare levels, and so the dipole, are those of its partly filled plane, and may be far from a real surface's. So may the line-up, where the crystals hardly bond.", "In r²SCAN's narrower gaps the two crystals' bands overlap, so charge that passes between them may make the offsets too small.", "The joined cell has rearranged, moving an atom of Br in InBr by 3.1 Å, and another search could end elsewhere."]}, "run_times": ["structure search with the learned potential PET-MAD and D3 (128 atoms): 224 s on 16 vCPUs (AMD EPYC).", "r²SCAN+rVV10 potentials and edges of a bulk crystal in our DFT code, 2 runs (4 to 16 atoms): 7 to 8 s each on 16 vCPUs (AMD EPYC, Intel Xeon).", "HSE06 band edges of a bulk crystal in our DFT code, 2 runs (4 to 16 atoms): 8 to 10 s each on 16 vCPUs (AMD EPYC).", "r²SCAN+rVV10 relaxation of a slab in our DFT code, 5 runs (48 to 128 atoms): 50 to 901 s each on 16 vCPUs (Intel Xeon).", "r²SCAN+rVV10 single point of a slab in our DFT code, 5 runs (48 to 128 atoms): 41 to 679 s each on 16 vCPUs (Intel Xeon)."]}